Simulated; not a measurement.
{"material": "P-6m2 WN(10-10) on Pnnm FeAs₂(101)", "family": "metals on semiconductors and insulators", "design": {"substrate": "FeAs2", "film": "WN", "fit": 1}, "method": "One abrupt interface between two stoichiometric slabs in vacuum, at 0 K, with the film strained to the substrate. Indices are on the axes of each space group's standard setting. Each crystal was relaxed beforehand in r²SCAN+rVV10 in VASP. The learned potential PET-MAD ranked its faces and endings, and with D3 chose the arrangement, and but for magnetic metals and some other magnets set the film's thinning and inner displacements and each slab's far face, which DFT holds as they are. r²SCAN+rVV10 in our DFT code (PAW, 480 eV, dipole correction) relaxed up to 6 Å on each side of the interface, and the same atoms of each slab alone, for up to three pairs of endings. The values are those of the pair with the highest work of separation less the cost of its two cuts, which is the potential's less what the bare slabs gain in DFT. Band edges are those of the unstrained bulk crystals in HSE06, plus any spin–orbit shift from r²SCAN in VASP, lined up by the atoms' potentials in each slab's middle, and followed to the interface along any field there.", "check_against_measurements": {"summary": "The barriers were compared with published measurements on 249 pairs, whatever face was measured and with a pair's two barriers related by its measured gap, and were 0.45 eV off for electrons and 0.53 for holes (root mean square), with the largest misses on wide gaps. Their differences between two substrates under one metal beat predicting none, though for electrons only narrowly without the gaps of over 5 eV, but those between two metals on one substrate didn't: they were 0.44 eV off against 0.38, though 70% of those measured at 0.2 eV or more had the right sign. The works were compared with those of 62 pairs, mostly from liquid drops on ceramics or glass and then raised by 28% (the median by which the solid metals' calculated surface energies exceed their liquids' measured surface tensions), and were 0.76 J/m² too high on average, most of all on nitrides, SiC and diamond, and their differences were worse than predicting none (1.04 against 0.54 J/m²). The dipole is unchecked. Where two metals' barriers were calculated to differ by 0.65 eV or more, the measured difference was typically a third of that, so a ranking of metals is the calculation's, and may not hold in real contacts. The 25 electron barriers that were calculated at 0.6 eV or less, with 1.5 eV or more for holes, were 0.5 eV too low on average. About a fifth of the library was added after this comparison: most of its magnets, ordered alloys and semimetals, every crystal of over 24 atoms, and those with Pr, Nd or a noble gas. Eleven electron barriers with those metals, seven of them Cr's, were then 0.77 eV off, or 0.43 without Cr on BN, which was 2.2 eV too low. Three more were stopped unfinished.", "properties": {"electron barrier": {"bar": "missed, with an error in a change of substrate of 0.63 eV, against a bar of 0.40 and 1.31 for predicting no change", "least_change_taken_as_resolved": "0.65 eV"}, "hole barrier": {"bar": "missed, with an error in a change of substrate of 0.80 eV, against a bar of 0.40 and 1.71 for predicting no change", "least_change_taken_as_resolved": "0.8 eV"}}, "failed": {"a barrier's change between two metals on one substrate": "an error of 0.44 eV, against a bar of 0.40 and 0.38 for predicting no change", "work of separation": "an error in a change of 1.04 J/m², against a bar of 0.45 and 0.54 for predicting no change"}}, "known_limit": "Against measurements of liquid metals on crystals with a gap, this method's works of separation did worse than predicting no change. They are those of ideal, clean faces, and can be many times the measured ones, above all on diamond, SiC and nitrides.", "warnings": ["FeAs₂ is taken to have no magnetic order, and so has no spin here, whether or not r²SCAN would give it a moment.", "Nothing tests how far the two crystals would react in time, or whether this interface could be grown. Other faces, endings or oxygen contents can give very different values."], "caution": "Some of these results are doubtful; see the notes after them.", "substrate": {"formula": "FeAs2", "space_group": "Pnnm", "lattice_lengths_A": [5.241, 5.952, 2.864], "face": "(101)", "cells_in_the_ending": 1, "outer_planes_before_relaxing": "As₂, Fe₂ at 0.4 Å, As₂ at 0.9 Å, As₂ at 2.5 Å", "on_the_relaxed_bare_face": "each element's outermost atom lies at a depth of 0.0 Å for As and 0.5 Å for Fe", "hse06_gap_eV": 1.32, "r2scan_rvv10_gap_without_spin_orbit_coupling_eV": 0.52, "spin_orbit_coupling_included": true, "bare_ionisation_energy_eV": 5.39, "bare_electron_affinity_eV": 4.06}, "film": {"formula": "WN", "space_group": "P-6m2", "lattice_lengths_A": [2.845, 2.845, 2.888], "face": "(10-10)", "cells_in_the_ending": 1, "outer_planes_before_relaxing": "N, W at 0.8 Å, N at 2.5 Å", "on_the_relaxed_bare_face": "each element's outermost atom lies at a depth of 0.0 Å for N and 0.7 Å for W", "note": "The lattice lengths are the unstrained crystal's, and the bare levels the strained film's.", "bare_work_function_eV": 5.17}, "fit": "4 cells of WN(10-10) on 1 of FeAs₂(101), with [1-210] along [010], in 35.5 Å² and 94 atoms; the film is strained by +4.6% and +3.4% in the plane and −2.5% along its normal", "values": {"electron_barrier_eV": 0.46, "hole_barrier_eV": 0.87, "work_of_separation_J_per_m2": 2.28, "shortest_distance_across_A": 1.92, "interface_dipole_eV": 0.65}, "standard_errors": {"electron_barrier_eV": 0.2, "hole_barrier_eV": 0.2, "interface_dipole_eV": 0.2}, "definitions": {"electron_barrier_eV": "The substrate's conduction edge less the Fermi level.", "hole_barrier_eV": "The Fermi level less the substrate's valence edge.", "work_of_separation_J_per_m2": "The energy to part the interface into two relaxed slabs, with the film still strained.", "shortest_distance_across_A": "The shortest distance between an atom of the substrate and one of the film.", "interface_dipole_eV": "How far joining raises the film's levels against the substrate's, from where a common vacuum level puts them.", "standard_errors": "Rough allowances for tied endings, a field in a slab, charge in r²SCAN's bands or a semimetal's gap on the k-mesh. They aren't statistical, and leave out the method's own error."}, "search": ["the learned potential PET-MAD, with D3's dispersion, relaxed 32 placings, and has a work of separation of 1.66 J/m² for this one", "FeAs₂ ends, before relaxing and in one cell of its face, in As₂, Fe₂ at 0.4 Å, As₂ at 0.9 Å, As₂ at 2.5 Å", "WN ends, before relaxing and in one cell of its face, in N, W at 0.8 Å, N at 2.5 Å"], "other_endings": [], "bonding": "shortest distance across 1.92 Å (N–As, the film's atom first); contacts within 1.17 times their covalent radii and 0.7 Å of both atoms' shortest: N–As 5.6 per nm² at 1.92–1.96 Å, N–Fe 5.6 per nm² at 2.00–2.09 Å, W–As 2.8 per nm² at 3.04 Å", "structure": {"cell_A": [[5.952, 0.0, 0.0], [0.0, 5.972, 0.0], [0.0, 0.0, 46.08]], "symbols": "As As Fe Fe As As As As Fe Fe As As As As Fe Fe As As As As Fe Fe As As As As Fe Fe As As As As Fe Fe As As As As Fe Fe As As As As Fe Fe As As As As Fe Fe As As W N W N W N W N W N W N W N W N W N W N W N W N W N W N W N W N W N W N W N W N", "substrate_atoms": 54, "positions_from_the_learned_potential_A": [[2.11, 4.21, 6.72], [0.87, 1.22, 6.73], [0.06, 5.09, 7.15], [2.92, 2.1, 7.15], [3.81, 5.94, 7.3], [5.12, 2.96, 7.3], [2.16, 2.83, 9.17], [0.82, 5.81, 9.17], [5.94, 3.64, 9.6], [2.99, 0.65, 9.6], [3.81, 4.5, 10.0], [5.12, 1.51, 10.0], [2.16, 1.44, 11.64], [0.82, 4.43, 11.64], [0.0, 2.27, 12.09], [2.98, 5.25, 12.09], [3.79, 3.09, 12.54], [5.13, 0.1, 12.54], [2.16, 0.07, 14.15], [0.82, 3.06, 14.15], [0.0, 0.89, 14.6], [2.98, 3.88, 14.6], [3.79, 1.71, 15.05], [5.13, 4.7, 15.05], [2.16, 4.67, 16.67], [0.82, 1.68, 16.67], [0.0, 5.49, 17.12], [2.98, 2.51, 17.12], [3.79, 0.34, 17.56], [5.13, 3.33, 17.56], [2.16, 3.3, 19.18], [0.82, 0.31, 19.18], [0.0, 4.12, 19.63], [2.98, 1.13, 19.63], [3.79, 4.94, 20.08], [5.13, 1.95, 20.08], [2.16, 1.92, 21.69], [0.82, 4.91, 21.69], [0.0, 2.75, 22.14], [2.98, 5.73, 22.14], [3.79, 3.57, 22.59], [5.13, 0.58, 22.59], [2.16, 0.57, 24.19], [0.81, 3.55, 24.19], [0.01, 1.39, 24.67], [2.96, 4.37, 24.67], [3.79, 2.23, 25.06], [5.14, 5.21, 25.06], [2.09, 5.11, 26.7], [0.89, 2.12, 26.7], [5.93, 0.04, 27.22], [3.01, 3.03, 27.22], [3.73, 0.82, 27.41], [5.2, 3.81, 27.41], [4.46, 4.85, 39.36], [5.95, 3.36, 38.74], [5.95, 4.85, 37.12], [1.48, 3.36, 36.28], [4.46, 4.85, 34.68], [5.95, 3.36, 33.89], [0.01, 4.85, 32.28], [1.49, 3.38, 31.52], [4.51, 4.86, 29.94], [5.9, 3.34, 29.28], [4.46, 1.86, 39.36], [5.95, 0.37, 38.74], [5.95, 1.86, 37.12], [1.48, 0.38, 36.28], [4.46, 1.87, 34.68], [5.95, 0.37, 33.89], [5.95, 1.87, 32.27], [1.48, 0.39, 31.53], [4.42, 1.87, 29.94], [0.07, 0.29, 29.19], [1.48, 4.85, 39.36], [2.97, 3.36, 38.74], [2.97, 4.85, 37.12], [4.46, 3.36, 36.28], [1.48, 4.85, 34.68], [2.97, 3.36, 33.89], [2.97, 4.85, 32.26], [4.45, 3.41, 31.55], [1.49, 4.8, 29.89], [2.9, 3.28, 29.19], [1.48, 1.86, 39.36], [2.97, 0.37, 38.74], [2.97, 1.86, 37.12], [4.46, 0.38, 36.28], [1.48, 1.87, 34.68], [2.97, 0.37, 33.89], [2.96, 1.86, 32.28], [4.47, 0.43, 31.55], [1.49, 1.82, 29.89], [3.03, 0.35, 29.29]], "relaxed_positions_A": [[2.11, 4.21, 6.72], [0.87, 1.22, 6.73], [0.06, 5.09, 7.15], [2.92, 2.1, 7.15], [3.81, 5.94, 7.3], [5.12, 2.96, 7.3], [2.16, 2.83, 9.17], [0.82, 5.81, 9.17], [5.94, 3.64, 9.6], [2.99, 0.65, 9.6], [3.81, 4.5, 10.0], [5.12, 1.51, 10.0], [2.16, 1.44, 11.64], [0.82, 4.43, 11.64], [0.0, 2.27, 12.09], [2.98, 5.25, 12.09], [3.79, 3.09, 12.54], [5.13, 0.1, 12.54], [2.16, 0.07, 14.15], [0.82, 3.06, 14.15], [0.0, 0.89, 14.6], [2.98, 3.88, 14.6], [3.79, 1.71, 15.05], [5.13, 4.7, 15.05], [2.16, 4.67, 16.67], [0.82, 1.68, 16.67], [0.0, 5.49, 17.12], [2.98, 2.51, 17.12], [3.79, 0.34, 17.56], [5.13, 3.33, 17.56], [2.16, 3.3, 19.18], [0.82, 0.31, 19.18], [0.0, 4.12, 19.63], [2.98, 1.13, 19.63], [3.79, 4.94, 20.08], [5.13, 1.95, 20.08], [2.16, 1.92, 21.69], [0.82, 4.91, 21.69], [0.0, 2.75, 22.14], [2.98, 5.73, 22.14], [3.79, 3.57, 22.59], [5.13, 0.58, 22.59], [2.16, 0.54, 24.2], [0.82, 3.52, 24.21], [-0.0, 1.36, 24.67], [2.98, 4.35, 24.67], [3.79, 2.2, 25.08], [5.15, 5.18, 25.1], [2.14, 5.09, 26.73], [0.84, 2.08, 26.72], [5.96, -0.03, 27.22], [2.97, 2.97, 27.18], [3.79, 0.77, 27.53], [5.16, 3.74, 27.55], [4.22, 5.15, 39.69], [5.71, 3.66, 39.08], [5.7, 5.15, 37.46], [1.24, 3.67, 36.61], [4.22, 5.16, 35.01], [5.7, 3.66, 34.23], [-0.03, 5.21, 32.6], [1.72, 4.37, 31.61], [4.79, 5.22, 30.15], [5.54, 3.42, 29.45], [4.22, 2.17, 39.69], [5.71, 0.67, 39.08], [5.7, 2.17, 37.46], [1.24, 0.68, 36.61], [4.22, 2.17, 35.01], [5.7, 0.68, 34.23], [5.51, 2.26, 32.61], [0.99, 0.98, 31.85], [3.9, 2.35, 30.12], [0.55, 0.06, 29.23], [1.24, 5.15, 39.69], [2.73, 3.66, 39.08], [2.73, 5.15, 37.46], [4.22, 3.67, 36.61], [1.24, 5.16, 35.01], [2.73, 3.66, 34.23], [3.15, 5.51, 32.45], [4.45, 3.95, 31.81], [2.1, 4.8, 29.75], [2.26, 2.99, 29.05], [1.24, 2.17, 39.69], [2.73, 0.67, 39.08], [2.73, 2.17, 37.46], [4.22, 0.68, 36.61], [1.24, 2.17, 35.01], [2.73, 0.68, 34.23], [2.31, 2.56, 32.43], [3.76, 1.35, 31.79], [0.79, 1.84, 30.03], [3.32, 0.46, 29.36]], "largest_force_eV_per_A": 0.079}, "notes_on_the_results": {"warnings": ["Alone, the slab of FeAs₂ has states deep in its gap, as a face that isn't fully reconstructed does. Its bare levels, the dipole and the work may therefore be far from a real surface's, and so may the line-up where the crystals hardly bond.", "The Fermi level has reached r²SCAN's own conduction band, whose carriers hold it back, so the barriers are less sure. The edges are read just behind the relaxed atoms."]}, "run_times": ["structure search with the learned potential PET-MAD and D3 (94 atoms): 170 s on 16 vCPUs (AMD EPYC).", "r²SCAN+rVV10 potentials and edges of a bulk crystal in our DFT code (6 atoms): 11 s on 16 vCPUs (AMD EPYC).", "HSE06 band edges of a bulk crystal in our DFT code (6 atoms): 8 s on 16 vCPUs (AMD EPYC).", "r²SCAN+rVV10 relaxation of a slab in our DFT code, 3 runs (40 to 94 atoms): 103 to 930 s each on 16 vCPUs (Intel Xeon).", "r²SCAN+rVV10 single point of a slab in our DFT code, 3 runs (40 to 94 atoms): 49 to 471 s each on 16 vCPUs (Intel Xeon)."]}